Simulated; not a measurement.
{"formula": "Y3Ag2Ge4", "space_group": "C2/m", "property": "Bader charges", "method": {"name": "r²SCAN, with Bader's analysis of the density", "program": "our DFT code", "known_error": "In our tests on over 100 crystals, our DFT code's and VASP's mean charges of an element differed by 0.01 e in the median, and by about 0.3 e at most, in perchlorates, where our DFT code's match a calculation with all the electrons."}, "notes": ["A Bader charge is not an oxidation state: in a salt it's usually smaller, and in an alloy it also counts how the atoms share the space.", "Our own script averages the atoms' charges, and gives any maximum of the density on a bond between two like atoms of a non-metal or metalloid to those atoms.", "Electrons between the atoms, as in an electride, count as an atom's unless the density has a maximum there."], "caution": "The crystal's structure or ground state is in some doubt; see the notes after the results.", "values": {"mean_charges_e": {"Y": 1.7, "Ag": -0.71, "Ge": -0.92}, "mean_basin_volumes_Å3": {"Y": 16.4, "Ag": 22.5, "Ge": 24.2}}, "structure": {"cell": {"a": 10.808, "b": 4.389, "c": 8.343, "beta": 105.19}, "sites": [["Y", "2a", 0, 0, 0], ["Y", "4i", 0.3399, 0, 0.3263], ["Ag", "4i", 0.3801, 0, 0.7137], ["Ge", "4i", 0.0611, 0, 0.393], ["Ge", "4i", 0.2884, 0, 0.9586]], "relaxed_in": "r²SCAN", "starting_structure": "a guess, made by putting other elements into a structure that a learned potential had relaxed, and scaling its cell"}, "ground_state": {"method": "r²SCAN", "program": "our DFT code", "energy_above_hull_meV_per_atom": 61, "magnetic_order": "none"}, "notes_on_the_results": {"notes": ["The remaining notes are on the crystal's structure and ground state.", "Started from a learned potential's guess instead, DFT relaxes the crystal into another form, with space group C2/m and 20.96 Å³ per atom, which is 3 meV per atom lower."]}, "run_times": {"this_property": ["Our DFT code, r²SCAN single point with Bader charges (9 atoms, 480 k-points): 17 s on 16 vCPUs (Intel Xeon)."]}}